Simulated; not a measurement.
{"formula": "Cs2KAsO4", "space_group": "P2_1/m", "property": "elastic stiffness", "method": {"name": "r²SCAN, from the stresses under strains of about 1% with the atoms relaxed, at 0 K", "program": "dft", "known_error": "In our tests of r²SCAN on semiconductors and insulators without moments, the bulk modulus was typically 6% from the measured one (167 crystals), and the shear modulus 4%, mostly too high (57)."}, "notes": ["The constants are the independent ones, in Voigt's notation, with x along a and y in the plane of a and b.", "The first three moduli are a polycrystal's, as Hill's means of Reuss's and Voigt's bounds, and they give the sound speeds and the Debye temperature. The hydrostatic bulk modulus is a single crystal's, in the limit of zero pressure. The minimum conductivity is Cahill's estimate of what vibrations alone would carry in the same solid fully disordered, at high temperature, and isn't the crystal's.", "An elastically stable crystal can still have unstable vibrations.", "The remaining notes are on the crystal's structure and ground state.", "The gap in r²SCAN is typically 20 to 30% too narrow, by our tests."], "values": {"bulk_modulus_GPa": 29.5, "shear_modulus_GPa": 12.1, "young_modulus_GPa": 31.9, "poisson_ratio": 0.32, "elastically_stable": true, "elastic_constants_GPa": {"C11": 40.8, "C12": 13.3, "C13": 25.9, "C22": 54.1, "C23": 21.7, "C33": 58.6, "C44": 12.5, "C55": 13.8, "C66": 7.1, "C15": 2.8, "C25": 1.4, "C35": 6.3, "C46": 0.5}, "density_g_per_cm3": 4.25, "hydrostatic_bulk_modulus_GPa": 28.3, "bulk_modulus_bounds_GPa": [28.3, 30.6], "shear_modulus_bounds_GPa": [11.4, 12.9], "universal_anisotropy_index": 0.73, "bulk_over_shear_modulus": 2.43, "young_moduli_along_x_y_z_GPa": [29.1, 45.5, 37.2], "linear_compressibilities_along_x_y_z_per_TPa": [17.5, 12.1, 5.64], "longitudinal_sound_speed_km_per_s": 3.27, "transverse_sound_speed_km_per_s": 1.69, "mean_sound_speed_km_per_s": 1.89, "debye_temperature_K": 202, "minimum_lattice_thermal_conductivity_W_per_m_K": 0.48}, "structure": {"cell": {"a": 6.567, "b": 6.413, "c": 8.231, "beta": 91.57}, "sites": [["Cs", "2e", 0.1079, 0.25, 0.1794], ["Cs", "2e", 0.6857, 0.25, 0.494], ["K", "2e", 0.6212, 0.25, 0.9673], ["As", "2e", 0.1909, 0.25, 0.737], ["O", "2e", 0.1971, 0.25, 0.5315], ["O", "2e", 0.9474, 0.25, 0.802], ["O", "4f", 0.3127, 0.0351, 0.8137]], "relaxed_in": "r²SCAN", "starting_structure": "a guess, made by putting other elements into another crystal's structure, and relaxing or resizing it with learned potentials"}, "ground_state": {"method": "r²SCAN", "program": "dft", "energy_above_hull_meV_per_atom": 0, "magnetic_order": "none"}, "run_times": {"this_property": ["r²SCAN relaxation in a fixed cell for the elastic constants, 9 runs (16 atoms, 60 k-points): from 7 s (3 steps) to 12 s (5 steps) on 16 vCPUs (AMD EPYC), summing to 85 s."]}}